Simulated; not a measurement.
{"subject": "Diffusion of O along the Σ7 (111) twist boundary of Cu (fcc)", "series": ["Solutes and the host's own atoms diffusing along the Σ7 (111) twist boundary of Cu (fcc), in which the moving element changes", "Diffusion of O along grain boundaries of Cu (fcc), in which the boundary changes", "Diffusion of O along the Σ7 (111) twist boundary of metals, in which the host changes"], "method": "Plane-wave PAW r²SCAN, at a cutoff of 540 eV, with no spin–orbit coupling, zero-point energy, tunnelling or entropy. The periodic cell has 273 sites and one defect, 11.6 Å from its images. Its size is fixed, as are the atoms at its second boundary, 14.6 Å away on one side and 12.5 Å on the other side. The perfect crystal's cell has 108 sites, and meshes that are about as dense. A learned potential proposed the defect's forms and the hops between them, some of several atoms at once, within about 4.5 Å of the boundary. An optimiser of ours then relaxed on r²SCAN's forces the forms that might be lowest, and the forms and saddles of the lowest routes, aiming at 0.03 eV/Å, on 4 k-points and with a Gaussian smearing of 0.25 eV. Those runs had no spin. Hops in which atoms pass from site to site in a ring round the cell were left out. Each relaxed hop was traced from end to end, in steps that move no atom by more than about 1 Å, so a short one may have no points but its ends and its top. No frequencies were calculated. Each energy is a single point on 20 k-points, with a search for lower electronic states, extrapolated from a smearing of 0.15 eV. There the program solves a few k-points and interpolates to the rest, and the search's trials take a coarser mesh. The other methods are such single points on r²SCAN's deciding structures, on 20 k-points, scaled to their own volume of Cu: PBEsol (510 eV, lengths × 0.9964) and RPBE (510 eV, lengths × 1.0269). Lengths, charges and moments are r²SCAN's. A route is a chain of hops that carries O on without end, at least partly along the named direction, and its migration barrier is its highest point over that defect's lowest form. Each activation energy counts from the lowest state in its own cell, so where the boundary binds the mover it can have a higher one than the crystal and still carry more. An activation energy adds the cost of forming that defect from the lowest state of O in the same cell, with the host's atoms taken from or given to the perfect crystal. O was made to travel only as an interstitial.", "known_errors": "In random cases without a gap, a second search, twice as hard and on another potential, changed the easiest direction's value by 0.03 eV on average (2% of the mean value), and by over 0.1 eV in 4 of 32, and the other direction's by 0.02 eV on average (1% of the mean value), and by over 0.1 eV in 3 of 32. In tests, mostly of metals' grain boundaries, a new search in a cell of about twice the area changed the easiest direction's value by 0.15 eV on average (8% of the mean value), and by over 0.1 eV in 7 of 12, and the other direction's by 0.13 eV on average (6% of the mean value), and by over 0.1 eV in 3 of 11. One ordered boundary or interface at 0 K isn't a real one, which is more disordered and has many routes.", "lab_check": "This sort missed its lab check, of activation energies in metals. Differences between guests in one metal were off by 0.41 eV, or 148% of their measured size. Differences between metals' self-diffusion were off by 0.50 eV, or 54% of their measured size. Most guests' measurements are of the triple product, which includes segregation, and were compared with the route's top over the guest in the perfect crystal. The median of three of our higher-energy boundaries stood for a polycrystal. Each was taken in its easiest direction, though a real polycrystal needs the harder ones too.", "clean_boundary": {"method": "r²SCAN", "crystal": "fcc", "sigma": 7, "disorientation_deg": 38.21, "energy_J_m2": 0.41, "excess_volume_A": 0.11, "work_of_separation_J_m2": 2.73, "roomiest_hole_radius_A": 1.83, "roomiest_hole_radius_in_the_bulk_A": 1.79, "repeat_in_coincidence_cells": 1, "found_by": "A search of 3,445 trials on interatomic potentials, ranked by the learned PET-MAD, varied the grains' slide, the boundary's number of atoms and its repeat, at the crystal's composition. r²SCAN relaxed the lowest candidates, and this is the lowest of those that ended soundly, or the simplest that ties with it. Another form lies within 3% of its energy."}, "doubts": ["Some of these results are doubtful; see the notes after them."], "in_the_perfect_crystal": [{"defect": "O on a site", "searched": {"PET-MAD": {"starts": 5, "forms": 1}, "r²SCAN": {"forms": 1}}, "forms": [{"form": "A", "O": {"neighbours_A": {"Cu": [2.0, 2.0, 2.0, 2.0]}, "next_atom_beyond_those_A": 2.66, "Voronoi_volume_A3": 10.8, "from_the_nearest_Cu_site_A": 0.98, "Bader_charge_e": -1.06}, "over_the_lowest_form_eV": {"r²SCAN": 0.0}}], "lowest_form_over_the_lowest_state_of_O_here_eV": {"r²SCAN": 0.28, "PBEsol": 0.25, "RPBE": 0.21}}, {"defect": "O as an interstitial", "searched": {"PET-MAD": {"starts": 23, "forms": 2, "paths": 8}, "r²SCAN": {"forms": 2, "paths": 1}}, "forms": [{"form": "A", "O": {"neighbours_A": {"Cu": [1.96, 1.96, 1.96, 1.97, 1.97, 1.97]}, "next_atom_beyond_those_A": 3.13, "Voronoi_volume_A3": 7.6, "Bader_charge_e": -1.17}, "over_the_lowest_form_eV": {"r²SCAN": 0.0}}, {"form": "B", "O": {"neighbours_A": {"Cu": [1.85, 1.85, 1.85, 1.85]}, "next_atom_beyond_those_A": 2.99, "Voronoi_volume_A3": 9.1, "Bader_charge_e": -1.09}, "over_the_lowest_form_eV": {"r²SCAN": 0.46}}], "lowest_form_over_the_lowest_state_of_O_here_eV": {"r²SCAN": 0.0, "PBEsol": 0.0, "RPBE": 0.0}, "main_hops": [{"hop": 1, "between_forms": ["A", "B"], "atoms_that_move_A": [["O", 1.54]], "O_at_the_top": {"neighbours_A": {"Cu": [1.84, 1.84, 1.85, 2.1]}, "next_atom_beyond_those_A": 2.49, "Voronoi_volume_A3": 8.6, "Bader_charge_e": -1.1}, "top_over_its_two_ends_eV": {"r²SCAN": [0.59, 0.14]}, "top_over_the_lowest_form_eV": {"r²SCAN": 0.59}}], "lowest_route_in_any_direction": {"hops_in_a_repeat": 2, "repeat_A": 2.53, "highest_hop": 1, "migration_barrier_eV": {"r²SCAN": 0.59, "PBEsol": 0.57, "RPBE": 0.47}}}], "at_the_boundary": [{"defect": "O on a site", "searched": {"PET-MAD": {"starts": 44, "forms": 31}, "r²SCAN": {"forms": 8}}, "forms": [{"form": "A", "O": {"height_A": 1.41, "neighbours_A": {"Cu": [2.02, 2.03, 2.11, 2.12, 2.12]}, "next_atom_beyond_those_A": 2.68, "Voronoi_volume_A3": 10.1, "from_the_nearest_Cu_site_A": 0.83, "Bader_charge_e": -1.07}, "over_the_lowest_form_eV": {"r²SCAN": 0.0}}, {"form": "B", "O": {"height_A": 1.46, "neighbours_A": {"Cu": [2.02, 2.03, 2.09, 2.09, 2.13]}, "next_atom_beyond_those_A": 2.73, "Voronoi_volume_A3": 9.9, "from_the_nearest_Cu_site_A": 0.63, "Bader_charge_e": -1.07}, "host_atoms_well_off_their_sites": 1, "over_the_lowest_form_eV": {"r²SCAN": 0.04}}, {"form": "C", "O": {"height_A": 1.17, "neighbours_A": {"Cu": [1.97, 2.02, 2.03, 2.06]}, "next_atom_beyond_those_A": 2.53, "Voronoi_volume_A3": 10.6, "from_the_nearest_Cu_site_A": 0.91, "Bader_charge_e": -1.06}, "over_the_lowest_form_eV": {"r²SCAN": 0.05}}], "lowest_form_over_the_lowest_state_of_O_here_eV": {"r²SCAN": 0.52, "PBEsol": 0.48, "RPBE": 0.42}}, {"defect": "O as an interstitial", "searched": {"PET-MAD": {"starts": 183, "forms": 80, "paths": 490}, "r²SCAN": {"forms": 6, "paths": 5, "further_tops_looked_at": 6}}, "forms": [{"form": "A", "O": {"height_A": 0.01, "neighbours_A": {"Cu": [1.99, 1.99, 1.99, 2.0, 2.0, 2.01]}, "next_atom_beyond_those_A": 3.12, "Voronoi_volume_A3": 8.3, "Bader_charge_e": -1.14}, "over_the_lowest_form_eV": {"r²SCAN": 0.0}}, {"form": "B", "O": {"height_A": 0.01, "neighbours_A": {"Cu": [1.93, 1.94, 2.01, 2.02, 2.05, 2.05]}, "next_atom_beyond_those_A": 3.01, "Voronoi_volume_A3": 8.3, "Bader_charge_e": -1.14}, "over_the_lowest_form_eV": {"r²SCAN": 0.32}}, {"form": "C", "O": {"height_A": 0.02, "neighbours_A": {"Cu": [1.92, 1.93, 1.99, 2.03, 2.04, 2.12]}, "next_atom_beyond_those_A": 2.92, "Voronoi_volume_A3": 8.3, "Bader_charge_e": -1.14}, "over_the_lowest_form_eV": {"r²SCAN": 0.32}}, {"form": "D", "O": {"height_A": 0.03, "neighbours_A": {"Cu": [1.92, 1.93, 1.97, 2.0, 2.05, 2.21]}, "next_atom_beyond_those_A": 2.83, "Voronoi_volume_A3": 8.3, "Bader_charge_e": -1.14}, "over_the_lowest_form_eV": {"r²SCAN": 0.38}}, {"form": "E", "O": {"height_A": 0.05, "neighbours_A": {"Cu": [1.91, 1.93, 1.97, 2.0, 2.04, 2.24]}, "next_atom_beyond_those_A": 2.81, "Voronoi_volume_A3": 8.3, "Bader_charge_e": -1.14}, "over_the_lowest_form_eV": {"r²SCAN": 0.39}}], "lowest_form_over_the_lowest_state_of_O_here_eV": {"r²SCAN": 0.0, "PBEsol": 0.0, "RPBE": 0.0}, "main_hops": [{"hop": 1, "between_forms": ["C", "D"], "atoms_that_move_A": [["O", 2.33]], "O_at_the_top": {"height_A": 0.02, "neighbours_A": {"Cu": [1.92, 1.93, 1.95, 1.96, 2.11, 2.29]}, "next_atom_beyond_those_A": 2.7, "Voronoi_volume_A3": 8.2, "Bader_charge_e": -1.14}, "top_over_its_two_ends_eV": {"r²SCAN": [0.22, 0.17]}, "top_over_the_lowest_form_eV": {"r²SCAN": 0.55}}, {"hop": 2, "between_forms": ["D", "B"], "atoms_that_move_A": [["O", 1.47]], "O_at_the_top": {"height_A": 0.01, "neighbours_A": {"Cu": [1.89, 1.9, 1.96, 1.98, 2.2, 2.2]}, "next_atom_beyond_those_A": 2.81, "Voronoi_volume_A3": 8.2, "Bader_charge_e": -1.14}, "top_over_its_two_ends_eV": {"r²SCAN": [0.19, 0.24]}, "top_over_the_lowest_form_eV": {"r²SCAN": 0.57}}, {"hop": 3, "between_forms": ["B", "E"], "atoms_that_move_A": [["O", 1.49]], "O_at_the_top": {"height_A": 0.01, "neighbours_A": {"Cu": [1.89, 1.9, 1.97, 2.0, 2.17, 2.19]}, "next_atom_beyond_those_A": 2.83, "Voronoi_volume_A3": 8.2, "Bader_charge_e": -1.14}, "top_over_its_two_ends_eV": {"r²SCAN": [0.26, 0.19]}, "top_over_the_lowest_form_eV": {"r²SCAN": 0.58}}, {"hop": 4, "between_forms": ["E", "C"], "atoms_that_move_A": [["O", 2.4]], "O_at_the_top": {"height_A": 0.02, "neighbours_A": {"Cu": [1.87, 1.88, 2.01, 2.03, 2.06]}, "next_atom_beyond_those_A": 2.46, "Voronoi_volume_A3": 8.2, "Bader_charge_e": -1.14}, "top_over_its_two_ends_eV": {"r²SCAN": [0.5, 0.57]}, "top_over_the_lowest_form_eV": {"r²SCAN": 0.9}}], "lowest_route_along_[3-2-1]": {"hops_in_a_repeat": 4, "repeat_A": {"[3-2-1]": 3.34, "[14-5]": 5.79}, "highest_hop": 4, "migration_barrier_eV": {"r²SCAN": 0.9, "PBEsol": 0.9, "RPBE": 0.76}}, "lowest_route_along_[14-5]": {"hops_in_a_repeat": 4, "repeat_A": {"[3-2-1]": 3.34, "[14-5]": 5.79}, "highest_hop": 4, "migration_barrier_eV": {"r²SCAN": 0.9, "PBEsol": 0.9, "RPBE": 0.76}}}], "result": {"in the perfect crystal": {"carried_in_r²SCAN_by": "O as an interstitial", "activation_energy_eV": {"r²SCAN": 0.59, "PBEsol": 0.57, "RPBE": 0.47}}, "along [3-2-1]": {"carried_in_r²SCAN_by": "O as an interstitial", "activation_energy_eV": {"r²SCAN": 0.9, "PBEsol": 0.9, "RPBE": 0.76}}, "along [14-5]": {"carried_in_r²SCAN_by": "O as an interstitial", "activation_energy_eV": {"r²SCAN": 0.9, "PBEsol": 0.9, "RPBE": 0.76}}, "segregation_energy_eV_negative_if_bound": {"r²SCAN": -0.78, "PBEsol": -0.8, "RPBE": -0.66}, "easiest_top_over_the_lowest_state_in_the_perfect_crystal_eV": {"r²SCAN": 0.11, "PBEsol": 0.1, "RPBE": 0.1}, "easiest_direction_less_the_perfect_crystal_eV": {"r²SCAN": 0.3, "PBEsol": 0.33, "RPBE": 0.29}, "agreement": "The methods agree on the sign. In r²SCAN, PBEsol and RPBE the activation energy is higher along the boundary. They span 0.04 eV, or 12% of the largest.", "with_the_segregation_energy_counted": {"about": "That difference plus the segregation energy is the change in the activation energy of the flux of O, while it's dilute and in equilibrium with the perfect crystal. A strongly bound one soon fills its sites, and then gains less.", "easiest_direction_less_the_perfect_crystal_eV": {"r²SCAN": -0.48, "PBEsol": -0.48, "RPBE": -0.37}, "agreement": "The methods agree on the sign. In r²SCAN, PBEsol and RPBE that flux has a lower activation energy along the boundary. They span 0.11 eV, or 23% of the largest."}, "log10_rates": {"about": "The common logarithm of (kT/h) exp(−E/kT), per second, with that activation energy as E. The prefactor is assumed, and entropies and correlation are left out, so it may be off by a few powers of ten.", "at_100_C": {"easiest direction": {"r²SCAN": 0.7, "PBEsol": 0.7, "RPBE": 2.6, "spread": 1.9}, "perfect crystal": {"r²SCAN": 4.9, "PBEsol": 5.2, "RPBE": 6.5, "spread": 1.6}}, "at_400_C": {"easiest direction": {"r²SCAN": 6.4, "PBEsol": 6.4, "RPBE": 7.5, "spread": 1.1}, "perfect crystal": {"r²SCAN": 8.7, "PBEsol": 8.9, "RPBE": 9.6, "spread": 0.9}}}}, "structures": {"of": "O as an interstitial, at the boundary, relaxed in r²SCAN", "cell_A": [[10.0342, 5.7932, 0.0], [-10.0342, 5.7932, 0.0], [0.9193, 1.8469, 27.0566]], "boundary_at_z_A": 13.53, "symbols": "Cu Cu Cu Cu Cu Cu Cu Cu Cu Cu Cu Cu Cu Cu Cu Cu Cu Cu Cu Cu Cu Cu Cu Cu Cu Cu Cu Cu Cu Cu Cu Cu Cu Cu Cu Cu Cu Cu Cu Cu Cu Cu Cu Cu Cu Cu Cu Cu Cu Cu Cu Cu Cu Cu Cu Cu Cu Cu Cu Cu Cu Cu Cu Cu Cu Cu Cu Cu Cu Cu Cu Cu Cu Cu Cu Cu Cu Cu Cu Cu Cu Cu Cu Cu Cu Cu Cu Cu Cu Cu Cu Cu Cu Cu Cu Cu Cu Cu Cu Cu Cu Cu Cu Cu Cu Cu Cu Cu Cu Cu Cu Cu Cu Cu Cu Cu Cu Cu Cu Cu Cu Cu Cu Cu Cu Cu Cu Cu Cu Cu Cu Cu Cu Cu Cu Cu Cu Cu Cu Cu Cu Cu Cu Cu Cu Cu Cu Cu Cu Cu Cu Cu Cu Cu Cu Cu Cu Cu Cu Cu Cu Cu Cu Cu Cu Cu Cu Cu Cu Cu Cu Cu Cu Cu Cu Cu Cu Cu Cu Cu Cu Cu Cu Cu Cu Cu Cu Cu Cu Cu Cu Cu Cu Cu Cu Cu Cu Cu Cu Cu Cu Cu Cu Cu Cu Cu Cu Cu Cu Cu Cu Cu Cu Cu Cu Cu Cu Cu Cu Cu Cu Cu Cu Cu Cu Cu Cu Cu Cu Cu Cu Cu Cu Cu Cu Cu Cu Cu Cu Cu Cu Cu Cu Cu Cu Cu Cu Cu Cu Cu Cu Cu Cu Cu Cu Cu Cu Cu Cu Cu Cu Cu Cu Cu Cu Cu Cu Cu Cu Cu Cu Cu Cu O", "lowest_form_A": [[2.63, 9.51, 0.02], [-1.21, 6.23, 0.03], [-1.62, 8.68, 0.04], [0.7, 7.83, 0.04], [3.05, 7.07, 0.09], [0.29, 10.39, 0.09], [4.54, 11.11, 0.11], [2.14, 7.75, 24.89], [0.64, 11.78, 24.91], [4.57, 8.46, 24.91], [4.97, 11.02, 24.96], [2.66, 10.17, 24.96], [3.07, 12.63, 24.96], [0.22, 9.35, 24.98], [5.98, 3.72, 0.02], [2.14, 0.43, 0.03], [1.72, 2.89, 0.04], [4.04, 2.04, 0.04], [6.39, 1.28, 0.09], [3.64, 4.6, 0.09], [7.89, 5.32, 0.11], [5.48, 1.95, 24.89], [3.98, 5.99, 24.91], [7.92, 2.67, 24.91], [8.32, 5.23, 24.96], [6.0, 4.37, 24.96], [6.42, 6.84, 24.96], [3.56, 3.55, 24.98], [9.32, 9.51, 0.02], [5.48, 6.23, 0.03], [5.07, 8.68, 0.04], [7.38, 7.83, 0.04], [9.74, 7.07, 0.09], [6.98, 10.39, 0.09], [11.24, 11.11, 0.11], [8.83, 7.75, 24.89], [7.33, 11.78, 24.91], [11.26, 8.46, 24.91], [11.66, 11.02, 24.96], [9.34, 10.17, 24.96], [9.76, 12.63, 24.96], [6.91, 9.35, 24.98], [1.2, 9.23, 2.11], [3.59, 8.43, 2.11], [3.09, 10.9, 2.11], [-0.71, 7.58, 2.12], [-2.63, 5.95, 2.13], [1.67, 6.75, 2.13], [5.51, 10.06, 2.13], [1.67, 10.62, 4.17], [2.15, 8.14, 4.17], [-2.15, 7.32, 4.18], [4.06, 9.8, 4.18], [0.24, 6.48, 4.18], [-0.24, 8.96, 4.18], [5.98, 11.45, 4.19], [2.15, 12.0, 6.24], [2.62, 9.52, 6.24], [3.1, 7.04, 6.24], [-1.67, 8.69, 6.24], [0.23, 10.35, 6.24], [0.71, 7.86, 6.24], [4.54, 11.18, 6.24], [0.71, 11.73, 8.29], [3.1, 10.9, 8.3], [3.58, 8.42, 8.29], [5.49, 10.07, 8.31], [-0.72, 7.59, 8.3], [1.18, 9.25, 8.3], [1.67, 6.77, 8.29], [-2.17, 7.32, 10.36], [1.67, 10.64, 10.35], [5.97, 11.43, 10.36], [4.06, 9.79, 10.36], [3.59, 12.27, 10.37], [-0.26, 8.97, 10.37], [2.12, 8.18, 10.35], [2.14, 12.07, 12.39], [2.99, 7.13, 12.31], [0.29, 10.32, 12.4], [2.64, 9.58, 12.45], [-1.72, 8.69, 12.45], [4.55, 11.16, 12.45], [0.68, 7.88, 12.48], [4.05, 9.89, 14.57], [1.59, 9.05, 14.59], [4.54, 12.37, 14.6], [-0.71, 8.19, 14.6], [-0.3, 10.75, 14.64], [3.55, 7.52, 14.7], [2.12, 11.46, 14.66], [-1.2, 9.59, 16.68], [3.08, 8.8, 16.69], [3.58, 11.26, 16.68], [0.71, 7.94, 16.68], [5.96, 12.1, 16.69], [-1.68, 7.11, 16.7], [1.17, 10.42, 16.7], [4.52, 8.51, 18.75], [5.0, 10.99, 18.75], [2.13, 7.68, 18.75], [2.61, 10.16, 18.75], [3.09, 12.64, 18.75], [0.22, 9.32, 18.75], [0.7, 11.81, 18.76], [3.57, 7.4, 20.81], [4.05, 9.89, 20.82], [4.52, 12.37, 20.81], [1.66, 9.05, 20.82], [2.13, 11.53, 20.82], [-0.74, 8.23, 20.82], [-0.25, 10.71, 20.82], [3.1, 8.79, 22.87], [5.95, 12.1, 22.86], [1.65, 12.91, 22.87], [3.56, 11.27, 22.88], [0.68, 7.96, 22.88], [1.18, 10.42, 22.89], [-1.21, 9.62, 22.89], [4.55, 3.44, 2.11], [6.94, 2.64, 2.11], [6.44, 5.1, 2.11], [2.63, 1.79, 2.12], [0.72, 0.15, 2.13], [5.01, 0.96, 2.13], [8.86, 4.27, 2.13], [5.02, 4.83, 4.17], [5.5, 2.35, 4.18], [1.2, 1.52, 4.18], [7.41, 4.0, 4.18], [3.58, 0.69, 4.18], [3.11, 3.17, 4.18], [9.32, 5.66, 4.18], [5.49, 6.21, 6.23], [5.97, 3.73, 6.24], [6.45, 1.25, 6.24], [1.67, 2.9, 6.24], [3.58, 4.55, 6.24], [4.06, 2.07, 6.24], [7.88, 5.38, 6.24], [4.06, 5.93, 8.29], [6.45, 5.11, 8.3], [6.92, 2.63, 8.3], [8.83, 4.28, 8.3], [2.63, 1.79, 8.3], [4.53, 3.45, 8.3], [5.02, 0.97, 8.31], [1.18, 1.52, 10.35], [5.02, 4.82, 10.34], [9.32, 5.65, 10.35], [7.4, 4.01, 10.37], [6.96, 6.49, 10.35], [3.09, 3.14, 10.36], [5.48, 2.35, 10.38], [5.62, 6.26, 12.32], [6.4, 1.19, 12.41], [3.56, 4.43, 12.34], [6.0, 3.71, 12.44], [1.6, 2.89, 12.46], [7.92, 5.35, 12.46], [4.06, 2.06, 12.48], [7.41, 4.06, 14.57], [4.99, 3.21, 14.61], [7.91, 6.6, 14.59], [2.64, 2.36, 14.6], [2.98, 4.81, 14.73], [6.98, 1.63, 14.64], [5.61, 5.68, 14.74], [2.11, 3.77, 16.7], [6.44, 2.99, 16.68], [6.95, 5.46, 16.7], [4.04, 2.15, 16.69], [9.31, 6.3, 16.7], [1.66, 1.31, 16.7], [4.52, 4.62, 16.72], [7.87, 2.71, 18.74], [8.35, 5.18, 18.75], [5.48, 1.88, 18.75], [5.96, 4.36, 18.76], [6.44, 6.84, 18.76], [3.56, 3.53, 18.76], [4.04, 6.02, 18.76], [6.91, 1.61, 20.81], [7.4, 4.09, 20.82], [7.86, 6.57, 20.82], [5.0, 3.26, 20.82], [5.48, 5.74, 20.82], [2.6, 2.43, 20.82], [3.09, 4.92, 20.82], [6.45, 3.0, 22.86], [9.29, 6.3, 22.87], [5.0, 7.11, 22.87], [6.91, 5.48, 22.88], [4.03, 2.16, 22.88], [4.53, 4.63, 22.89], [2.14, 3.83, 22.89], [7.89, 9.23, 2.11], [10.28, 8.43, 2.11], [9.78, 10.9, 2.11], [5.98, 7.58, 2.12], [4.06, 5.95, 2.13], [8.36, 6.76, 2.13], [12.2, 10.06, 2.13], [8.36, 10.62, 4.18], [8.85, 8.14, 4.17], [4.54, 7.32, 4.18], [10.75, 9.8, 4.18], [6.93, 6.48, 4.18], [6.46, 8.96, 4.18], [12.66, 11.45, 4.18], [8.84, 12.0, 6.24], [9.32, 9.52, 6.24], [9.8, 7.04, 6.24], [5.02, 8.69, 6.24], [6.93, 10.35, 6.24], [7.41, 7.87, 6.24], [11.23, 11.17, 6.24], [7.4, 11.73, 8.3], [9.8, 10.9, 8.3], [10.27, 8.42, 8.3], [12.18, 10.07, 8.3], [5.97, 7.59, 8.29], [7.88, 9.24, 8.3], [8.37, 6.77, 8.3], [4.54, 7.32, 10.34], [8.37, 10.63, 10.36], [12.65, 11.45, 10.34], [10.75, 9.8, 10.37], [10.28, 12.29, 10.37], [6.45, 8.95, 10.37], [8.84, 8.16, 10.37], [8.82, 12.07, 12.39], [9.75, 6.99, 12.4], [6.99, 10.32, 12.41], [9.33, 9.54, 12.45], [5.0, 8.74, 12.43], [11.19, 11.17, 12.44], [7.42, 7.88, 12.48], [10.7, 9.86, 14.57], [8.31, 9.05, 14.6], [11.18, 12.36, 14.61], [5.99, 8.23, 14.61], [6.38, 10.76, 14.64], [10.31, 7.42, 14.65], [8.81, 11.46, 14.66], [5.47, 9.6, 16.68], [9.76, 8.78, 16.68], [10.27, 11.24, 16.68], [7.38, 7.94, 16.68], [12.64, 12.09, 16.71], [5.0, 7.12, 16.71], [7.85, 10.42, 16.7], [11.2, 8.49, 18.75], [11.69, 10.98, 18.76], [8.82, 7.67, 18.75], [9.3, 10.15, 18.75], [9.78, 12.63, 18.75], [6.91, 9.32, 18.75], [7.39, 11.81, 18.75], [10.25, 7.4, 20.81], [10.73, 9.88, 20.82], [11.21, 12.37, 20.81], [8.34, 9.05, 20.81], [8.82, 11.53, 20.81], [5.95, 8.23, 20.82], [6.44, 10.71, 20.82], [9.79, 8.79, 22.87], [12.63, 12.1, 22.87], [8.34, 12.91, 22.87], [10.25, 11.27, 22.88], [7.37, 7.96, 22.88], [7.87, 10.42, 22.89], [5.48, 9.62, 22.89], [4.05, 5.97, 13.52]], "top_of_the_easiest_route_A": [[2.63, 9.51, 0.02], [-1.21, 6.23, 0.03], [-1.62, 8.68, 0.04], [0.7, 7.83, 0.04], [3.05, 7.07, 0.09], [0.29, 10.39, 0.09], [4.54, 11.11, 0.11], [2.14, 7.75, 24.89], [0.64, 11.78, 24.91], [4.57, 8.46, 24.91], [4.97, 11.02, 24.96], [2.66, 10.17, 24.96], [3.07, 12.63, 24.96], [0.22, 9.35, 24.98], [5.98, 3.72, 0.02], [2.14, 0.43, 0.03], [1.72, 2.89, 0.04], [4.04, 2.04, 0.04], [6.39, 1.28, 0.09], [3.64, 4.6, 0.09], [7.89, 5.32, 0.11], [5.48, 1.95, 24.89], [3.98, 5.99, 24.91], [7.92, 2.67, 24.91], [8.32, 5.23, 24.96], [6.0, 4.37, 24.96], [6.42, 6.84, 24.96], [3.56, 3.55, 24.98], [9.32, 9.51, 0.02], [5.48, 6.23, 0.03], [5.07, 8.68, 0.04], [7.38, 7.83, 0.04], [9.74, 7.07, 0.09], [6.98, 10.39, 0.09], [11.24, 11.11, 0.11], [8.83, 7.75, 24.89], [7.33, 11.78, 24.91], [11.26, 8.46, 24.91], [11.66, 11.02, 24.96], [9.34, 10.17, 24.96], [9.76, 12.63, 24.96], [6.91, 9.35, 24.98], [1.25, 9.19, 2.1], [3.63, 8.39, 2.11], [3.13, 10.86, 2.11], [-0.67, 7.54, 2.11], [-2.59, 5.91, 2.12], [1.7, 6.71, 2.13], [5.55, 10.02, 2.12], [1.75, 10.54, 4.17], [2.23, 8.06, 4.17], [-2.07, 7.24, 4.17], [4.14, 9.72, 4.17], [0.31, 6.4, 4.18], [-0.16, 8.89, 4.17], [6.05, 11.37, 4.18], [2.26, 11.89, 6.24], [2.75, 9.41, 6.22], [3.22, 6.92, 6.24], [-1.56, 8.58, 6.22], [0.35, 10.23, 6.23], [0.83, 7.75, 6.22], [4.65, 11.06, 6.24], [0.86, 11.58, 8.3], [3.26, 10.75, 8.3], [3.73, 8.27, 8.3], [5.63, 9.91, 8.29], [-0.57, 7.43, 8.25], [1.36, 9.1, 8.27], [1.82, 6.62, 8.31], [-1.99, 7.05, 10.25], [1.87, 10.44, 10.35], [6.14, 11.24, 10.35], [4.23, 9.63, 10.37], [3.78, 12.11, 10.36], [-0.01, 8.79, 10.28], [2.35, 7.96, 10.37], [2.41, 11.83, 12.37], [3.32, 6.75, 12.42], [0.51, 10.14, 12.42], [2.84, 9.3, 12.46], [-1.38, 8.26, 12.14], [4.74, 10.98, 12.47], [0.97, 7.68, 12.44], [3.89, 10.02, 14.6], [1.48, 9.19, 14.57], [4.33, 12.44, 14.61], [-0.8, 8.3, 14.63], [-0.43, 10.92, 14.61], [3.39, 7.63, 14.62], [1.91, 11.64, 14.66], [-1.36, 9.73, 16.7], [2.93, 8.91, 16.68], [3.41, 11.37, 16.69], [0.57, 8.05, 16.67], [5.81, 12.2, 16.7], [-1.84, 7.25, 16.7], [1.01, 10.53, 16.68], [4.4, 8.61, 18.76], [4.88, 11.08, 18.76], [2.02, 7.76, 18.74], [2.49, 10.25, 18.75], [2.97, 12.73, 18.76], [0.11, 9.41, 18.75], [0.59, 11.9, 18.75], [3.49, 7.46, 20.8], [3.96, 9.96, 20.82], [4.44, 12.43, 20.83], [1.58, 9.11, 20.81], [2.05, 11.6, 20.82], [-0.81, 8.29, 20.82], [-0.33, 10.77, 20.82], [3.06, 8.82, 22.86], [5.91, 12.13, 22.87], [1.61, 12.94, 22.87], [3.52, 11.3, 22.89], [0.65, 7.99, 22.88], [1.14, 10.45, 22.88], [-1.24, 9.65, 22.9], [4.59, 3.4, 2.1], [6.98, 2.6, 2.1], [6.47, 5.06, 2.11], [2.67, 1.75, 2.12], [0.76, 0.11, 2.13], [5.05, 0.92, 2.13], [8.89, 4.23, 2.13], [5.09, 4.75, 4.18], [5.58, 2.27, 4.17], [1.27, 1.44, 4.18], [7.48, 3.93, 4.17], [3.66, 0.61, 4.18], [3.18, 3.09, 4.18], [9.39, 5.58, 4.18], [5.6, 6.09, 6.24], [6.08, 3.61, 6.24], [6.56, 1.13, 6.23], [1.78, 2.78, 6.24], [3.69, 4.43, 6.25], [4.17, 1.96, 6.24], [7.99, 5.27, 6.24], [4.2, 5.77, 8.31], [6.59, 4.95, 8.3], [7.07, 2.47, 8.28], [8.98, 4.13, 8.28], [2.78, 1.65, 8.3], [4.68, 3.3, 8.31], [5.17, 0.82, 8.3], [1.37, 1.34, 10.35], [5.2, 4.64, 10.38], [9.5, 5.45, 10.36], [7.58, 3.82, 10.33], [7.12, 6.3, 10.36], [3.28, 2.99, 10.37], [5.69, 2.15, 10.38], [5.73, 6.03, 12.38], [6.67, 0.92, 12.42], [3.81, 4.33, 12.45], [6.16, 3.48, 12.46], [1.81, 2.7, 12.4], [8.1, 5.26, 12.45], [4.26, 1.91, 12.45], [7.0, 4.4, 14.88], [4.76, 3.38, 14.59], [7.69, 6.71, 14.65], [2.48, 2.52, 14.65], [2.88, 5.07, 14.58], [6.68, 1.78, 14.69], [5.18, 5.95, 14.68], [1.99, 3.93, 16.66], [6.26, 3.09, 16.77], [6.73, 5.66, 16.8], [3.9, 2.25, 16.69], [9.15, 6.42, 16.69], [1.5, 1.44, 16.7], [4.38, 4.74, 16.68], [7.76, 2.8, 18.77], [8.24, 5.29, 18.77], [5.36, 1.96, 18.78], [5.84, 4.46, 18.8], [6.32, 6.97, 18.8], [3.46, 3.62, 18.74], [3.94, 6.11, 18.74], [6.83, 1.67, 20.82], [7.32, 4.16, 20.83], [7.79, 6.64, 20.83], [4.92, 3.32, 20.83], [5.4, 5.81, 20.83], [2.53, 2.5, 20.82], [3.01, 4.98, 20.81], [6.4, 3.03, 22.87], [9.25, 6.34, 22.87], [4.95, 7.15, 22.88], [6.87, 5.51, 22.89], [3.98, 2.2, 22.89], [4.49, 4.66, 22.89], [2.1, 3.86, 22.89], [7.93, 9.19, 2.1], [10.32, 8.39, 2.11], [9.82, 10.85, 2.11], [6.01, 7.54, 2.11], [4.1, 5.91, 2.13], [8.39, 6.71, 2.13], [12.24, 10.02, 2.13], [8.44, 10.54, 4.17], [8.92, 8.06, 4.18], [4.62, 7.24, 4.18], [10.83, 9.72, 4.18], [7.0, 6.4, 4.18], [6.53, 8.88, 4.17], [12.74, 11.37, 4.19], [8.95, 11.88, 6.22], [9.43, 9.4, 6.24], [9.91, 6.92, 6.24], [5.13, 8.57, 6.23], [7.04, 10.22, 6.22], [7.52, 7.74, 6.23], [11.34, 11.06, 6.25], [7.54, 11.54, 8.26], [9.93, 10.75, 8.31], [10.41, 8.27, 8.31], [12.32, 9.92, 8.31], [6.12, 7.43, 8.3], [8.02, 9.07, 8.3], [8.51, 6.6, 8.3], [4.71, 7.12, 10.35], [8.52, 10.4, 10.36], [12.83, 11.26, 10.37], [10.91, 9.63, 10.38], [10.46, 12.11, 10.36], [6.61, 8.77, 10.37], [9.02, 7.94, 10.38], [9.12, 11.7, 12.37], [10.01, 6.76, 12.42], [7.14, 10.1, 12.45], [9.52, 9.25, 12.47], [5.14, 8.49, 12.41], [11.46, 10.97, 12.47], [7.58, 7.7, 12.45], [10.57, 10.01, 14.58], [8.17, 9.19, 14.58], [11.04, 12.44, 14.6], [5.85, 8.38, 14.65], [6.25, 10.88, 14.58], [10.1, 7.6, 14.63], [8.58, 11.66, 14.66], [5.33, 9.74, 16.68], [9.63, 8.91, 16.68], [10.11, 11.37, 16.68], [7.25, 8.09, 16.71], [12.52, 12.2, 16.66], [4.84, 7.28, 16.72], [7.71, 10.54, 16.69], [11.1, 8.6, 18.74], [11.58, 11.08, 18.73], [8.72, 7.77, 18.75], [9.19, 10.25, 18.75], [9.67, 12.73, 18.75], [6.8, 9.43, 18.76], [7.28, 11.9, 18.76], [10.18, 7.46, 20.81], [10.66, 9.95, 20.81], [11.14, 12.43, 20.81], [8.27, 9.12, 20.81], [8.75, 11.6, 20.81], [5.87, 8.31, 20.84], [6.36, 10.78, 20.82], [9.75, 8.82, 22.86], [12.6, 12.13, 22.86], [8.3, 12.94, 22.87], [10.22, 11.3, 22.88], [7.33, 7.99, 22.89], [7.83, 10.46, 22.88], [5.44, 9.66, 22.9], [7.93, 3.53, 13.51]]}, "notes_on_the_results": {"doubts": ["For O as an interstitial, at the boundary: at its highest point in either direction the two sides have sheared by 0.5 Å, which one defect couldn't do to a wide boundary, so that barrier may depend on the cell's width."]}, "run_times": ["search for forms and paths on the learned potential PET-MAD, 15 runs (108 to 274 atoms): 3 to 626 s each on 8 vCPUs (AMD EPYC, Intel Xeon).", "search for forms and paths on the learned potential PET-MAD (274 atoms): 15,340 s on 16 vCPUs (Intel Xeon).", "force constants on the learned potential PET-MAD, from which DFT's optimiser starts, 13 runs (273 to 274 atoms): 91 to 472 s each on 8 vCPUs (AMD EPYC, Intel Xeon).", "r²SCAN relaxations of forms, paths and saddles in the DFT code, 15 runs (273 to 274 atoms): 16 to 92 s each on one H100.", "r²SCAN single point, with a search for lower electronic states, in the DFT code, 17 runs (108 to 274 atoms): 37 to 116 s each on one H100.", "PBEsol stresses of the perfect crystal, for its lattice, in the DFT code (1 atoms): 4 s on 16 vCPUs (AMD EPYC).", "PBEsol single point, with a search for lower electronic states, in the DFT code, 8 runs (108 to 274 atoms): 23 to 66 s each on one H100.", "RPBE stresses of the perfect crystal, for its lattice, in the DFT code (1 atoms): 5 s on 16 vCPUs (AMD EPYC).", "RPBE single point, with a search for lower electronic states, in the DFT code, 8 runs (108 to 274 atoms): 26 to 69 s each on one H100.", "r²SCAN relaxations of forms, paths and saddles in the DFT code, 4 runs (108 to 109 atoms): 211 to 590 s each on 8 vCPUs (AMD EPYC, Intel Xeon).", "r²SCAN single point, with a search for lower electronic states, in the DFT code (108 atoms): 441 s on 16 vCPUs (AMD EPYC).", "PBEsol single point, with a search for lower electronic states, in the DFT code (108 atoms): 281 s on 16 vCPUs (AMD EPYC).", "RPBE single point, with a search for lower electronic states, in the DFT code (108 atoms): 298 s on 16 vCPUs (AMD EPYC)."]}